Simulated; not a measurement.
{"formula": "YAsOSe2", "space_group": "P4/nmm", "property": "phonon spectrum", "method": {"name": "harmonic phonons by finite displacements in r²SCAN+rVV10", "program": "Our DFT code for the forces and phonopy 4.13 for the interpolation, with our own scripts for the force constants and sums", "known_error": "In our tests of r²SCAN, 11 of 136 crystals with a measured structure had an imaginary mode, and in 7 crystals whose lowest mode was at 20i to 73i cm⁻¹, VASP's lay within 9 cm⁻¹ of it."}, "notes": ["The force constants are from frozen waves at 6 distinct wavevectors, on a superlattice that is at least 7 Å across.", "The zone's boundary is listed only where a wave doubles the cell.", "The dispersion's lines are in the reciprocal axes of the conventional cell, and run from Γ up to the wave that doubles the primitive cell. A point with * is interpolated, which is least sure for the lowest branches, and can make a real mode imaginary. On a superlattice under 10 Å across, a low mode with * can be off by half or more, as one was in our test of HfVGe. Without the LO–TO splitting, its longitudinal modes may be too low at ζ = 0, and any interpolated point is less sure.", "A negative frequency is an imaginary one."], "caution": "Some of these results are doubtful; see the notes after them.", "structure": {"origin_choice": 2, "cell": {"a": 3.821, "c": 13.956}, "sites": [["Y", "2c", 0.25, 0.25, 0.0819], ["As", "2c", 0.25, 0.25, 0.6376], ["O", "2a", 0.75, 0.25, 0], ["Se", "2c", 0.25, 0.25, 0.3936], ["Se", "2c", 0.25, 0.25, 0.8069]], "relaxed_in": "r²SCAN+rVV10", "starting_structure": "a guess, made by putting other elements into a structure that a learned potential had relaxed, and scaling its cell"}, "values": {"has_imaginary_modes": true, "most_imaginary_frequency_cm-1": -196, "most_imaginary_at": "Γ", "highest_frequency_cm-1": 616, "optical_frequencies_at_gamma_cm-1": [-196, -196, -188, -188, 43, 43, 52, 52, 78, 87, 98, 98, 122, 122, 134, 152, 175, 175, 251, 256, 287, 362, 382, 382, 527, 546, 546], "frequencies_at_zone_boundary_cm-1": {"Z": [-196, -196, -188, -188, 20, 20, 33, 33, 39, 56, 56, 58, 98, 98, 102, 123, 123, 136, 149, 175, 175, 252, 284, 291, 362, 382, 382, 546, 546, 588], "M": [-112, -112, -96, -96, 93, 93, 97, 97, 98, 98, 104, 104, 127, 127, 135, 135, 168, 168, 171, 171, 253, 253, 271, 271, 334, 334, 362, 362, 616, 616], "A": [-111, -111, -97, -97, 93, 93, 97, 97, 98, 98, 104, 104, 127, 127, 135, 135, 168, 168, 171, 171, 253, 253, 271, 271, 334, 334, 362, 362, 616, 616], "R": [87, 87, 87, 87, 101, 101, 110, 110, 120, 120, 136, 136, 147, 147, 147, 147, 154, 154, 190, 190, 240, 240, 265, 265, 397, 397, 474, 474, 537, 537], "X": [87, 87, 87, 87, 102, 102, 110, 110, 119, 119, 136, 136, 146, 146, 147, 147, 155, 155, 189, 189, 239, 239, 265, 265, 398, 398, 474, 474, 537, 537]}, "dispersion_cm-1": {"(ζ, 0, 0)": {"ζ = 0": [-196, -196, -188, -188, 0, 0, 0, 43, 43, 53, 53, 78, 87, 98, 98, 122, 122, 134, 152, 175, 175, 251, 256, 287, 362, 382, 382, 527, 546, 546], "ζ = 1/4*": [-128, -123, -98, -92, 50, 70, 78, 80, 93, 107, 108, 117, 123, 127, 127, 135, 146, 148, 149, 168, 220, 237, 258, 273, 357, 410, 453, 482, 527, 554], "ζ = 1/2": [87, 87, 87, 87, 101, 101, 110, 110, 120, 120, 136, 136, 147, 147, 147, 147, 154, 154, 190, 190, 240, 240, 265, 265, 397, 397, 474, 474, 537, 537]}, "(ζ, ζ, 0)": {"ζ = 0": [-196, -196, -188, -188, 0, 0, 0, 43, 43, 53, 53, 78, 87, 98, 98, 122, 122, 134, 152, 175, 175, 251, 256, 287, 362, 382, 382, 527, 546, 546], "ζ = 1/4*": [-99, -88, 9, 25, 66, 78, 84, 93, 96, 105, 115, 119, 120, 129, 132, 134, 148, 150, 172, 198, 232, 235, 254, 267, 341, 396, 447, 463, 521, 591], "ζ = 1/2": [-112, -112, -96, -96, 93, 93, 97, 97, 98, 98, 104, 104, 127, 127, 135, 135, 168, 168, 171, 171, 253, 253, 271, 271, 334, 334, 362, 362, 616, 616]}, "(0, 0, ζ)": {"ζ = 0": [-196, -196, -188, -188, 0, 0, 0, 43, 43, 53, 53, 78, 87, 98, 98, 122, 122, 134, 152, 175, 175, 251, 256, 287, 362, 382, 382, 527, 546, 546], "ζ = 1/4*": [-196, -196, -188, -188, 12, 12, 25, 38, 38, 55, 55, 67, 97, 98, 98, 123, 123, 135, 150, 175, 175, 250, 271, 289, 362, 382, 382, 546, 546, 559], "ζ = 1/2": [-196, -196, -188, -188, 20, 20, 33, 33, 39, 56, 56, 58, 98, 98, 102, 123, 123, 136, 149, 175, 175, 252, 284, 291, 362, 382, 382, 546, 546, 588]}}, "density_of_states": {"bin_width_cm-1": 40, "percent_of_modes": [1, 7, 22, 21, 7, 3, 9, 0, 3, 4, 3, 2, 2, 3, 3, 1], "percent_imaginary": 8.3}, "mean_frequency_cm-1": null, "zero_point_energy_meV_per_atom": null, "vibrational_entropy_J_per_K_mol_atoms": null, "isochoric_heat_capacity_J_per_K_mol_atoms": null}, "ground_state": {"method": "r²SCAN+rVV10", "program": "our DFT code", "energy_above_hull_meV_per_atom": 40, "magnetic_order": "none"}, "notes_on_the_results": {"notes": ["No Born charges could be had, so the LO–TO splitting is left out near Γ, and the top of each band of modes may be too low. So may the highest frequency, and any gap between the bands may be too wide or not be real.", "There are imaginary modes at 4 of the 6 wavevectors that were calculated. The lowest calculated mode is 196i cm⁻¹ at Γ. It has 52% of its kinetic energy on Se and 48% on As, and moves the atoms mostly perpendicular to c. So the crystal would distort at 0 K, unless zero-point motion prevents it. Heat can make such a structure stable, which harmonic phonons can't show.", "The sums over the modes don't count as values, since they need every mode to be real. With every imaginary mode, which is 8.3% of all, taken as a real one of the same size, the sums over the zone give a mean frequency of 202 cm⁻¹, a zero-point energy of 37.6 meV per atom, and at 298 K an entropy of 32.7 and a heat capacity of 22.5 J/(K·mol of atoms). The lowest gap in the spectrum runs from 291 to 331 cm⁻¹.", "The remaining notes are on the crystal's structure and ground state.", "In r²SCAN+rVV10, a gap as narrow as this crystal's is often half the real one, or less."]}, "run_times": {"this_property": ["Our DFT code, r²SCAN+rVV10 single point (10 atoms, 256 k-points): 17 s on 4 vCPUs (AMD EPYC).", "Our DFT code, r²SCAN+rVV10 single point, 33 runs: from 9 s (10 atoms, 256 k-points) to 1.7 min (20 atoms, 128 k-points) on 16 vCPUs, summing to 17 min.", "phonopy, phonon spectrum and thermal properties from given force constants (10 atoms): 1 s on 4 vCPUs (Intel Xeon).", "phonopy, phonon density of states from given force constants (10 atoms): 1 s on 4 vCPUs (Intel Xeon).", "phonopy, phonon dispersion from given force constants (10 atoms): 1 s on 4 vCPUs (Intel Xeon).", "Together these used 4.5 vCPU-hours."]}}